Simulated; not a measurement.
{"formula": "Ca2Ag2In", "space_group": "Immm", "property": "orbital make-up of the electronic states", "method": {"name": "r²SCAN, with Löwdin's projections of the states", "program": "our DFT code", "known_error": "In our tests on 61 crystals, our DFT code and VASP agreed within 0.05 eV on a centre and 1 point on a share nine times in ten, but another choice of orbitals often changes a share by 10 to 60% of itself, and typically moves a centre by 0.1 eV, or by 0.3 for an early metal's d and 0.7 for a metal's p."}, "notes": ["Our DFT code projects the states on free atoms' orbitals, made orthogonal by Löwdin's method, and our own script averages over energy, so counts and shares are approximate.", "A shell's centre is the mean energy of the middle 80% of its filled states, over all its element's atoms, and its marks are the means around their 10% and 90% points. Its count includes its share of the bonds, so a formally empty shell has one too.", "Energies are from the Fermi level, and states are counted down to −12 eV, or −17 for In 5s and In 5p. A shell may have gaps between its marks, so its centre is a mean and needn't be a level. Weight in a distant band can pull a mark far out, and the centre too.", "Densities of states are of both spins, and are converged to about 5%, except beside narrow peaks and in dips. Those at the Fermi level are averaged over about 0.1 eV, so beside a steep edge they take in its tail.", "The rest of the states lies in shells that aren't named, such as most elements' outer s, or in no orbital, as between the atoms. Most metals' empty p shells aren't projected on, so their neighbours' counts and shares take in part of that weight.", "The empty d shell of Ca is projected on for the shares, and not for the counts.", "The d shell of Ca is wide enough to take in part of the neighbours' states, so its weight at the Fermi level can be too high.", "These states are calculated without spin–orbit coupling, which would split In 5p."], "structure": {"cell": {"a": 4.648, "b": 6.039, "c": 8.98}, "sites": [["Ca", "4i", 0, 0, 0.2983], ["Ag", "4g", 0, 0.2726, 0], ["In", "2b", 0, 0.5, 0.5]], "relaxed_in": "r²SCAN", "starting_structure": "a guess, made by putting other elements into a known structure and scaling its cell"}, "values": {"filled_shells": {"Ag 4d": {"electrons_per_atom": 9.9, "centre_eV": -5.1, "lower_mark_eV": -5.7, "upper_mark_eV": -4.5}, "In 5s": {"electrons_per_atom": 1.6, "centre_eV": -5.48, "lower_mark_eV": -7.0, "upper_mark_eV": -1.9}, "In 5p": {"electrons_per_atom": 3.4, "centre_eV": -1.66, "lower_mark_eV": -4.8, "upper_mark_eV": -0.2}}, "states_at_the_fermi_level_per_eV_per_atom": 0.42, "mean_states_per_eV_per_atom_in_ranges_from_the_fermi_level": {"−1.5 to 0 eV": 0.47, "−0.3 to 0 eV": 0.5, "0 to 0.3 eV": 0.35, "0 to 1.5 eV": 0.53}, "shares_at_the_fermi_level_percent": {"In 5p": 41, "Ca 3d": 33, "Ag 4d": 4, "In 5s": 1, "the rest": 20}, "states_at_the_fermi_level_per_eV_per_atom_of_its_element": {"Ca 3d": 0.35, "Ag 4d": 0.04, "In 5s": 0.03, "In 5p": 0.86}}, "ground_state": {"method": "r²SCAN", "program": "our DFT code", "energy_above_hull_meV_per_atom": 0, "magnetic_order": "none"}, "notes_on_the_results": {"notes": ["Within 1.5 eV of the Fermi level the density of states, per eV and atom and averaged over about 0.1 eV, is highest (0.83) at +1.35 eV. Within 1.5 eV of the Fermi level it is lowest (0.31) at +0.35 eV."]}, "run_times": {"this_property": ["Our DFT code, r²SCAN single point with density of states, 2 runs (5 atoms, 9×9×9 k-mesh, 16×16×16 k-mesh for the density of states): 34 to 42 s each on 16 vCPUs (Intel Xeon).", "Of these, the runs added for the analysis of the shells (methods run: r²SCAN) used 9.1 vCPU-minutes.", "Of these, the runs added for the analysis of the Fermi level (methods run: r²SCAN) used 11 vCPU-minutes.", "A calculation may also rest on runs that weren't added for it."]}}